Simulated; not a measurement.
{"property": "how strain changes a point defect's energies", "host": "4H-SiC", "formula": "SiC", "defect": "Sc on a site of Si paired with an interstitial F", "symbol": "Sc_Si–F_i", "method": "Plane-wave PAW DFT, in a supercell of 400 sites with one k-point at Γ, Gaussian smearing of 0.01 eV and no symmetry, at 0 K and without vibrations, dispersion or spin–orbit coupling. Each charge starts from its own lowest site, structure and spin, which a search of many sites, rebonded shapes and random moves had found in r²SCAN and HSE06, without strain and with an older build. HSE06 relaxed the atoms to 0.005 eV/Å without strain, and to 0.01 at each strain of the series. DD-r²SCAN and r²SCAN each moved the atoms again, without strain. Each method has its own lattice and elastic constants, and its cutoff's middle is 510 eV in HSE06, 570 eV in DD-r²SCAN and 570 eV in r²SCAN. DD-r²SCAN is a dielectric-dependent global hybrid on r²SCAN, whose 15.1% of exact exchange is the inverse of r²SCAN's optical permittivity. G₀W₀ gives only the slope of the host's gap, on r²SCAN's orbitals and lattice and among 6×6×2 k-points. Each relaxed cell was searched for lower electronic states, with an open shell's net spin held. A strained one starts from the unstrained structure and magnetic order, so another form may come lower under strain. Dipoles come from the stress less the perfect supercell's, averaged over the defect's own symmetry. Charged formation energies have Kumagai and Oba's correction, with r²SCAN's static permittivity and its slope in the strain. Their dipoles take the band edge's own slope, in place of the program's estimated offset.", "known_error": "Against measurements, and as a share of their mean size, HSE06 missed the volumes of 12 dopants in Si, Ge, GaAs and diamond by 20% on average, the pressure shifts of 16 levels in Si, Ge, GaAs and InP by 19%, and the traceless dipoles of 6 defects in Si and diamond by 26%, with every clear sign right. Most of those levels' shifts are largely the band's own. No other host was checked, and so no oxide or nitride.", "definitions": "Strain and stress are positive in tension. The conventional cell's a lies along x and its b in the plane of x and y, and tensors are listed as xx, yy, zz, yz, xz and xy. The elastic dipole is minus the formation energy's slope in the strain, with the atoms' chemical potentials fixed. The relaxation volume is that energy's slope in the pressure, where 1 Å³ is 6.24 meV/GPa. It's the crystal's change of volume at a fixed number of sites. An atom's listed neighbours are only its nearest, and may leave out bonds that are over about a tenth longer. A charged defect's values depend on where its electrons go, and have the Fermi level tied to the valence band's top unless they name the conduction band. Where a strain splits either edge, dipoles and slopes take its mean, while the series takes the highest valence state and the lowest conduction one. Under biaxial strain the crystal is a film on the named plane with a free face, and under uniaxial stress a bar along the named direction with free sides, both by linear elasticity. Slopes are for the printed orientation under each equivalent plane or direction. The series takes at each sign the one that lowers the energy most, as if the defect could turn. Each charge is oriented and turned by itself, so the difference of two charges' printed slopes needn't be a level's. The values hold only for the printed form and its copies under the host's symmetry. Any form on an unlike site or along an unlike bond (basal instead of along c, or the reverse) wasn't strained, though it can lie close in energy and have slopes of the other sign.", "notes": [], "host_crystal": {"space_group": "P6_3mc", "a_b_c_Å": {"HSE06": [3.073, 3.073, 10.056], "DD-r²SCAN": [3.069, 3.069, 10.048], "r²SCAN": [3.078, 3.078, 10.077]}, "volume_per_atom_Å3": {"HSE06": 10.28, "DD-r²SCAN": 10.25, "r²SCAN": 10.33}, "bulk_modulus_GPa": {"HSE06": 232, "DD-r²SCAN": 235, "r²SCAN": 227}, "elastic_constants_in_HSE06_GPa": {"C11": 528, "C12": 115, "C13": 57, "C33": 577, "C44": 171, "C66": 207}, "band_gap_eV": {"HSE06": 3.15, "DD-r²SCAN": 3.51, "r²SCAN": 2.61}, "gap_under_pressure_meV_per_GPa": {"HSE06": 2.3, "DD-r²SCAN": 3.0, "r²SCAN": 2.3, "G₀W₀": 4.4}, "dipole_to_add_per_unit_charge_for_the_conduction_band_in_HSE06_eV": [-2.6, -2.6, 6.8, 0.0, 0.0, 0.0]}, "states": [{"charge": 1, "net_spin_μB": 1, "structure_in_HSE06": {"point_group_within_0.04_Å": "m", "in_words": "One F lies between the sites, with 1 C at 1.44 Å and 1 Sc at 1.88 Å. One Sc lies between the sites, with 1 F at 1.88 Å, 4 C at 2.06 to 2.20 Å and 3 Si at 2.60 Å. A site of Si, which in the perfect crystal has 4 neighbours at a mean 1.88 Å, is empty, with 2 C at 2.17 Å and 2 C at 2.32 to 2.35 Å from its middle. The host's other largest moves are C by 0.47 Å and C by 0.44 Å. The largest moments, in μB, are 0.46 on C and 0.11 on Sc.", "nearest_atoms_Å": ["F 0.00 -0.30 0.92", "Sc 0.00 0.13 -0.91", "C 0.00 0.13 2.30", "C 1.75 1.20 -0.76", "C -1.75 1.20 -0.76", "C 0.00 -2.04 -0.83", "C 0.00 0.16 -3.11", "Si 1.68 1.14 -2.61", "Si -1.68 1.14 -2.61", "Si 0.00 -1.76 -2.69"]}, "Bader_charges_and_volumes_in_HSE06": "F -0.73 e and 9.0 Å³; Sc +1.76 e and 8.4 Å³; the perfect host's C -2.87 e and 16.3 Å³; the perfect host's Si +2.87 e and 4.3 Å³", "elastic_dipole_eV": {"HSE06": [24.1, 25.4, 30.9, -1.8, 0.0, 0.0], "DD-r²SCAN": [24.5, 26.0, 31.4, -1.9, 0.0, 0.0], "r²SCAN": [23.8, 25.4, 31.0, -1.6, 0.0, 0.0]}, "relaxation_volume_Å3": {"HSE06": 18.5, "DD-r²SCAN": 18.6, "r²SCAN": 18.9}, "relaxation_volume_with_the_Fermi_level_at_the_conduction_band_Å3": {"HSE06": 18.9, "DD-r²SCAN": 19.1, "r²SCAN": 19.3}, "slopes_of_the_formation_energy": {"meV_per_%_of_biaxial_strain": {"(0 0 1)": {"HSE06": -434, "DD-r²SCAN": -447, "r²SCAN": -437}}, "meV_per_%_of_strain_under_uniaxial_stress": {"[1 0 0]": {"HSE06": -164, "DD-r²SCAN": -169, "r²SCAN": -165}, "[1 1 0], [0 1 0]": {"HSE06": -176, "DD-r²SCAN": -183, "r²SCAN": -179}}}}, {"charge": 0, "net_spin_μB": 0, "structure_in_HSE06": {"point_group_within_0.1_Å": "m", "in_words": "One Sc lies between the sites, with 1 F at 1.86 Å, 4 C at 2.08 to 2.20 Å and 3 Si at 2.58 to 2.59 Å. One F lies between the sites, with 1 C at 1.41 Å and 1 Sc at 1.86 Å. A site of Si, which in the perfect crystal has 4 neighbours at a mean 1.88 Å, is empty, with 4 C at 2.21 to 2.35 Å from its middle. The host's other largest moves are C by 0.47 Å, C by 0.36 Å, C by 0.33 Å and C by 0.33 Å.", "nearest_atoms_Å": ["Sc -0.04 -0.03 -0.92", "F 0.09 0.05 0.94", "C -0.04 -0.02 2.34", "C -0.05 -2.10 -0.78", "C -1.84 1.01 -0.79", "C 1.77 1.02 -0.81", "C -0.05 -0.03 -3.12", "Si -0.05 -1.97 -2.61", "Si 1.64 0.95 -2.62", "Si -1.73 0.94 -2.61"]}, "Bader_charges_and_volumes_in_HSE06": "Sc +1.76 e and 8.2 Å³; F -0.74 e and 9.2 Å³", "elastic_dipole_eV": {"HSE06": [24.7, 24.6, 35.7, 0.3, 0.5, 0.1], "DD-r²SCAN": [25.1, 25.0, 36.4, 0.3, 0.5, 0.1], "r²SCAN": [24.6, 24.4, 35.2, 0.4, 0.7, 0.1]}, "relaxation_volume_Å3": {"HSE06": 19.6, "DD-r²SCAN": 19.7, "r²SCAN": 19.8}, "slopes_of_the_formation_energy": {"meV_per_%_of_biaxial_strain": {"(0 0 1)": {"HSE06": -421, "DD-r²SCAN": -435, "r²SCAN": -427}}, "meV_per_%_of_strain_under_uniaxial_stress": {"[1 0 0], [1 1 0]": {"HSE06": -167, "DD-r²SCAN": -174, "r²SCAN": -172}, "[0 1 0]": {"HSE06": -166, "DD-r²SCAN": -172, "r²SCAN": -169}}}}, {"charge": -2, "net_spin_μB": 0, "structure_in_HSE06": {"point_group_within_0.1_Å": "m", "in_words": "One F lies between the sites, with 3 Si at 1.90 to 2.04 Å, 1 Sc at 2.21 Å and 4 C at 2.24 to 2.27 Å. One Sc has 4 C at 2.13 to 2.18 Å, 1 F at 2.21 Å and 5 Si at 2.94 to 3.06 Å, and lies 0.18 Å from a site of Si, which in the perfect crystal has 4 neighbours at a mean 1.88 Å. The host's other largest moves are C by 0.35 Å and C by 0.35 Å.", "nearest_atoms_Å": ["Sc 0.68 -0.39 0.78", "F -0.68 0.39 -0.78", "Si 0.74 1.38 -1.57", "Si -0.83 -1.33 -1.57", "Si -2.31 1.33 -1.56", "C 2.46 -1.42 0.23", "C 0.83 1.68 0.28", "C -1.04 -1.55 0.28", "C 0.74 -0.43 2.96", "C 0.83 -0.48 -2.23", "C -2.38 1.37 0.36", "Si -2.37 -0.47 0.94", "Si -0.78 2.29 0.94", "Si 2.34 -1.35 -1.60"]}, "Bader_charges_and_volumes_in_HSE06": "F -0.96 e and 7.5 Å³; Sc +1.81 e and 8.9 Å³", "elastic_dipole_eV": {"HSE06": [24.6, 28.3, 24.8, 0.8, -1.3, 3.2], "DD-r²SCAN": [25.1, 29.0, 25.2, 0.8, -1.4, 3.3], "r²SCAN": [24.1, 27.9, 24.6, 0.8, -1.4, 3.3]}, "relaxation_volume_Å3": {"HSE06": 17.9, "DD-r²SCAN": 18.0, "r²SCAN": 18.0}, "relaxation_volume_with_the_Fermi_level_at_the_conduction_band_Å3": {"HSE06": 17.1, "DD-r²SCAN": 17.1, "r²SCAN": 17.3}, "slopes_of_the_formation_energy": {"meV_per_%_of_biaxial_strain": {"(0 0 1)": {"HSE06": -480, "DD-r²SCAN": -495, "r²SCAN": -477}}, "meV_per_%_of_strain_under_uniaxial_stress": {"[1 0 0], [0 1 0]": {"HSE06": -167, "DD-r²SCAN": -174, "r²SCAN": -168}, "[1 1 0]": {"HSE06": -235, "DD-r²SCAN": -244, "r²SCAN": -236}}}}], "levels": [{"transition": "(+1/0)", "above_the_valence_band_eV": {"HSE06": 0.46, "DD-r²SCAN": 0.65, "r²SCAN": 0.2}, "growth_of_its_distance_from_the_valence_band_meV_per_GPa": {"HSE06": 7, "DD-r²SCAN": 7, "r²SCAN": 6}, "growth_of_its_distance_from_the_conduction_band_meV_per_GPa": {"HSE06": -4, "DD-r²SCAN": -4, "r²SCAN": -4}}, {"transition": "(0/-2)", "above_the_valence_band_eV": {"DD-r²SCAN": 1.68, "r²SCAN": 1.15}, "growth_of_its_distance_from_the_valence_band_meV_per_GPa": {"HSE06": -5, "DD-r²SCAN": -5, "r²SCAN": -6}, "growth_of_its_distance_from_the_conduction_band_meV_per_GPa": {"HSE06": 8, "DD-r²SCAN": 8, "r²SCAN": 8}}], "agreement_of_the_methods": "Each of the defect's volumes and slopes has 3 methods. Of the 18 that aren't close to zero, they agree on every sign, and their range is a median 4% of the largest size. They agree on the order of the charges' volumes.", "series_in_HSE06": {"hydrostatic_pressure": {"volume_change_%": [-1.5, 0.0, 1.5], "pressure_GPa": [3.6, 0.0, -3.38], "band_gap_eV": [3.153, 3.146, 3.138], "charge_+1": {"change_in_formation_energy_meV": [408, 0, -397], "the_same_at_the_conduction_band_meV": [414, 0, -405], "mean_distance_from_F_to_its_1_nearest_C_Å": [1.439, 1.441, 1.444], "mean_distance_from_Sc_to_its_1_nearest_F_Å": [1.875, 1.879, 1.884]}, "charge_0": {"change_in_formation_energy_meV": [430, 0, -421], "mean_distance_from_Sc_to_its_1_nearest_F_Å": [1.868, 1.865, 1.868], "mean_distance_from_F_to_its_1_nearest_C_Å": [1.409, 1.406, 1.407]}, "charge_-2": {"change_in_formation_energy_meV": [393, 0, -384], "mean_distance_from_F_to_its_3_nearest_Si_Å": [1.938, 1.947, 1.955], "mean_distance_from_Sc_to_its_4_nearest_C_Å": [2.133, 2.143, 2.154]}, "(+1/0)_above_the_valence_band_eV": [0.486, 0.464, 0.44], "(0/-2)_above_the_valence_band_eV": [1.591, 1.628]}, "biaxial_strain_on_(0 0 1)": {"strain_%": [-2.0, -1.0, 0.0, 1.0, 2.0], "stress_GPa": [-13.7, -6.58, 0.0, 6.06, 11.62], "volume_change_per_unit_strain": 1.8, "band_gap_eV": [2.986, 3.073, 3.146, 3.145, 3.042], "rise_of_the_valence_top_beyond_its_mean_slope_meV": [13, 3, 0, 64, 161], "charge_+1": {"change_in_formation_energy_meV": [876, 436, 0, -371, -709], "the_same_at_the_conduction_band_meV": [716, 363, 0, -372, -813], "mean_distance_from_F_to_its_1_nearest_C_Å": [1.429, 1.435, 1.441, 1.449, 1.456], "mean_distance_from_Sc_to_its_1_nearest_F_Å": [1.87, 1.875, 1.879, 1.884, 1.889]}, "charge_0": {"change_in_formation_energy_meV": [854, 424, 0, -420, -834], "mean_distance_from_Sc_to_its_1_nearest_F_Å": [1.862, 1.861, 1.865, 1.877, 1.884], "mean_distance_from_F_to_its_1_nearest_C_Å": [1.404, 1.404, 1.406, 1.413, 1.418]}, "charge_-2": {"change_in_formation_energy_meV": [935, 474, 0, -604, -1271], "mean_distance_from_F_to_its_3_nearest_Si_Å": [1.916, 1.932, 1.947, 1.962, 1.978], "mean_distance_from_Sc_to_its_4_nearest_C_Å": [2.115, 2.129, 2.143, 2.158, 2.174]}, "(+1/0)_above_the_valence_band_eV": [0.443, 0.452, 0.464, 0.415, 0.339]}, "uniaxial_stress_along_[1 0 0]_unless_another_is_named": {"strain_%": [-1.0, 0.0, 1.0], "stress_GPa": [-5.12, 0.0, 4.87], "volume_change_per_unit_strain": 0.71, "band_gap_eV": [3.04, 3.146, 3.069], "rise_of_the_valence_top_beyond_its_mean_slope_meV": [55, 0, 50], "charge_+1": {"direction": ["[1 0 0]", null, "[1 1 0]"], "change_in_formation_energy_meV": [212, 0, -133], "the_same_at_the_conduction_band_meV": [105, 0, -210], "mean_distance_from_F_to_its_1_nearest_C_Å": [1.441, 1.441, 1.445], "mean_distance_from_Sc_to_its_1_nearest_F_Å": [1.877, 1.879, 1.881]}, "charge_0": {"direction": ["[0 1 0]", null, "[1 0 0]"], "change_in_formation_energy_meV": [160, 0, -173], "mean_distance_from_Sc_to_its_1_nearest_F_Å": [1.865, 1.865, 1.871], "mean_distance_from_F_to_its_1_nearest_C_Å": [1.406, 1.406, 1.41]}, "charge_-2": {"direction": ["[1 0 0]", null, "[1 1 0]"], "change_in_formation_energy_meV": [54, 0, -334], "mean_distance_from_F_to_its_3_nearest_Si_Å": [1.942, 1.947, 1.956], "mean_distance_from_Sc_to_its_4_nearest_C_Å": [2.138, 2.143, 2.149]}, "(+1/0)_above_the_valence_band_eV": [0.413, 0.464, 0.424]}}, "run_times": ["HSE06 relaxation and search for lower states of the perfect supercell, in the DFT code (400 atoms): 40 s on one H200.", "HSE06 relaxation and search for lower states, in the DFT code, 3 runs (401 atoms): 45 to 52 s each on one H100.", "HSE06 relaxations and searches for lower states under strain of the perfect supercell, in the DFT code, 3 runs (400 atoms): 72 to 78 s each on one H200.", "HSE06 relaxations and searches for lower states under strain of the perfect supercell, in the DFT code, 2 runs (400 atoms): 73 to 140 s each on one H100.", "HSE06 relaxations and searches for lower states under strain, in the DFT code, 3 runs (401 atoms): 306 to 314 s each on one H100.", "DD-r²SCAN relaxation and search for lower states of the perfect supercell, in the DFT code (400 atoms): 55 s on one H200.", "DD-r²SCAN relaxation and search for lower states, in the DFT code, 3 runs (401 atoms): 59 to 67 s each on one H100.", "r²SCAN relaxation and search for lower states of the perfect supercell, in the DFT code (400 atoms): 135 s on 16 vCPUs (AMD EPYC).", "r²SCAN relaxation and search for lower states, in the DFT code, 3 runs (401 atoms): 356 to 421 s each on 16 vCPUs (AMD EPYC 9755)."]}